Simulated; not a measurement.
{"series": "Paramagnetic Cd on a site of a group-IV crystal, at the charge 0, with S = 1", "what_changes": "the host or the site, and with them perhaps the atom that holds the spin", "about": "These values are gathered from the members' own records, and the series may have further members that aren't given here. A pair of members is compared in the methods that have both. The methods disagree on it if two put it in opposite orders, each by more than any stated margin, and it's otherwise too close to tell if one is within that margin. Signs are counted likewise. A percentage is null where the mean size is within the margin. Agreement between methods doesn't show that they're right.", "quantities": [{"quantity": "the isotropic hyperfine coupling of ¹¹¹Cd, in MHz", "methods_and_checks": ["These are calculated by DFT in VASP, in HSE06, a dielectric-dependent PBE0, r²SCAN and PBEsol, all at HSE06's static structure, with no spin–orbit coupling. Even in the hybrids, a small isotropic part can be off by tens of per cent or more for that reason, as each record's tests on radicals show. Each cell has one k-point. For the same spin density a coupling goes as 1/S. Against measured couplings, HSE06's median error in size was 7% for nuclei other than transition-metal guests' own, which passed our check, and 39% for those, which missed it: d³ and d⁵ ions were too small, and the d⁷ and d⁸ ions of Co, Ni and Cu too large."], "members": [{"member": "Cd_C(0) in diamond", "HSE06": 385.0, "DD-PBE0": 335.0, "r²SCAN": 372.0, "PBEsol": 164.0}, {"member": "Cd_Ge(0) in germanium", "note": "its one k-point may be rough; its spin is spread widely", "HSE06": 98.4, "DD-PBE0": 50.9, "r²SCAN": 79.7, "PBEsol": 21.8}, {"member": "Cd_Si(0) in 4H-SiC", "note": "on the hexagonal site of Si", "HSE06": 327.0, "DD-PBE0": 263.0, "r²SCAN": 274.0, "PBEsol": 118.0}, {"member": "Cd_Si(0) in SiGe, ordered as zinc blende (the real alloy is random)", "note": "another state is close; its spin is spread widely. In PBEsol this coupling differs between the one k-point and a mesh by 16% of the larger.", "HSE06": 125.0, "DD-PBE0": 72.5, "r²SCAN": 105.0, "PBEsol": 28.1}, {"member": "Cd_Si(0) in silicon", "note": "another state is close", "HSE06": 163.0, "DD-PBE0": 114.0, "r²SCAN": 136.0, "PBEsol": 49.7}], "agreement": {"margin": 1.0, "all methods": {"on_each_member's_sign": {"agree": 5, "disagree": 0}, "on_each_pair's_order": {"agree": 10, "disagree": 0}}, "DD-PBE0 against HSE06": {"on_each_member's_sign": {"agree": 5, "disagree": 0}, "on_each_pair's_order": {"agree": 10, "disagree": 0}, "mean_difference": -52.6, "mean_absolute_difference_as_percent_of_the_mean_size": 23.9, "mean_absolute_difference_in_changes_between_members_as_percent_of_their_mean_size": 4.7}, "r²SCAN against HSE06": {"on_each_member's_sign": {"agree": 5, "disagree": 0}, "on_each_pair's_order": {"agree": 10, "disagree": 0}, "mean_difference": -26.3, "mean_absolute_difference_as_percent_of_the_mean_size": 12.0, "mean_absolute_difference_in_changes_between_members_as_percent_of_their_mean_size": 11.4}, "PBEsol against HSE06": {"on_each_member's_sign": {"agree": 5, "disagree": 0}, "on_each_pair's_order": {"agree": 10, "disagree": 0}, "mean_difference": -143.0, "mean_absolute_difference_as_percent_of_the_mean_size": 65.3, "mean_absolute_difference_in_changes_between_members_as_percent_of_their_mean_size": 51.7}}}, {"quantity": "the net spin in the space that is nearer to the guest than to any other atom, in electrons", "methods_and_checks": ["These are calculated by DFT in VASP, in HSE06, a dielectric-dependent PBE0, r²SCAN and PBEsol, all at HSE06's static structure, with no spin–orbit coupling. Even in the hybrids, a small isotropic part can be off by tens of per cent or more for that reason, as each record's tests on radicals show. Each cell has one k-point. For the same spin density a coupling goes as 1/S. Against measured couplings, HSE06's median error in size was 7% for nuclei other than transition-metal guests' own, which passed our check, and 39% for those, which missed it: d³ and d⁵ ions were too small, and the d⁷ and d⁸ ions of Co, Ni and Cu too large."], "members": [{"member": "Cd_C(0) in diamond", "HSE06": 0.219, "DD-PBE0": 0.222, "r²SCAN": 0.213, "PBEsol": 0.228}, {"member": "Cd_Ge(0) in germanium", "note": "its one k-point may be rough; its spin is spread widely", "HSE06": 0.165, "DD-PBE0": 0.13, "r²SCAN": 0.141, "PBEsol": 0.112}, {"member": "Cd_Si(0) in 4H-SiC", "note": "on the hexagonal site of Si", "HSE06": 0.151, "DD-PBE0": 0.153, "r²SCAN": 0.148, "PBEsol": 0.15}, {"member": "Cd_Si(0) in SiGe, ordered as zinc blende (the real alloy is random)", "note": "another state is close; its spin is spread widely", "HSE06": 0.204, "DD-PBE0": 0.172, "r²SCAN": 0.171, "PBEsol": 0.143}, {"member": "Cd_Si(0) in silicon", "note": "another state is close", "HSE06": 0.246, "DD-PBE0": 0.22, "r²SCAN": 0.216, "PBEsol": 0.189}], "agreement": {"margin": 0.02, "all methods": {"on_each_member's_sign": {"agree": 5, "disagree": 0}, "on_each_pair's_order": {"agree": 6, "disagree": 1, "too_close_to_tell": 3}}, "DD-PBE0 against HSE06": {"on_each_member's_sign": {"agree": 5, "disagree": 0}, "on_each_pair's_order": {"agree": 6, "disagree": 0, "too_close_to_tell": 4}, "mean_difference": -0.0176, "mean_absolute_difference_as_percent_of_the_mean_size": 9.9, "mean_absolute_difference_in_changes_between_members_as_percent_of_their_mean_size": 45.1}, "r²SCAN against HSE06": {"on_each_member's_sign": {"agree": 5, "disagree": 0}, "on_each_pair's_order": {"agree": 7, "disagree": 0, "too_close_to_tell": 3}, "mean_difference": -0.0192, "mean_absolute_difference_as_percent_of_the_mean_size": 9.7, "mean_absolute_difference_in_changes_between_members_as_percent_of_their_mean_size": 34.4}, "PBEsol against HSE06": {"on_each_member's_sign": {"agree": 5, "disagree": 0}, "on_each_pair's_order": {"agree": 6, "disagree": 1, "too_close_to_tell": 3}, "mean_difference": -0.0326, "mean_absolute_difference_as_percent_of_the_mean_size": 18.4, "mean_absolute_difference_in_changes_between_members_as_percent_of_their_mean_size": 80.3}}}]}